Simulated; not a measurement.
{"formula": "La5SbS4", "space_group": "I4/mmm", "property": "plasma frequency and Fermi velocity", "method": {"name": "r²SCAN+rVV10", "program": "The DFT code and BoltzTraP2 26.3.1", "known_error": "In our tests on 28 metals, its plasma frequencies missed the measured ones by 13% in the median and were mostly too high, most of all in the magnets Fe and FeSn, at 1.7 and 2.6 times the measured."}, "notes": ["BoltzTraP2 interpolated the bands from 198 irreducible k-points. The sums over the Fermi surface are at 300 K, without spin–orbit coupling. The plasma frequency is Drude's, unscreened. All electrons are taken to have one mean free path λ, which isn't calculated. Correlations that make electrons heavier are left out."], "values": {"plasma_frequency_eV": 4.32, "rms_fermi_velocity_1e5_m_per_s": 6.51, "resistivity_times_mean_free_path_1e-16_ohm_m2": 18.1, "lowest_plasma_frequency_eV": 4.08, "highest_plasma_frequency_eV": 4.44, "resistivity_times_mean_free_path_along_best_axis_1e-16_ohm_m2": 16.2, "resistivity_times_mean_free_path_along_worst_axis_1e-16_ohm_m2": 23.6}, "structure": {"cell": {"a": 4.265, "c": 30.014}, "sites": [["La", "2a", 0, 0, 0], ["La", "4e", 0, 0, 0.2012], ["La", "4e", 0, 0, 0.3946], ["Sb", "2b", 0, 0, 0.5], ["S", "4e", 0, 0, 0.1024], ["S", "4e", 0, 0, 0.2981]], "relaxed_in": "r²SCAN+rVV10", "starting_structure": "a guess, made by putting other elements into a known structure and scaling its cell"}, "ground_state": {"method": "r²SCAN+rVV10", "program": "dft", "energy_above_hull_meV_per_atom": 68, "magnetic_order": "none"}, "notes_on_the_results": {"notes": ["The plasma frequency is 4.44 eV in the ab plane and 4.08 along c, with a root mean square of 4.32. On their own k-mesh, these sums have 0.46 states per eV and atom at the Fermi level.", "The resistivity times λ is 16.2 × 10⁻¹⁶ Ω m² in the ab plane and 23.6 along c, with a harmonic mean of 18.1."]}, "run_times": {"this_property": ["r²SCAN+rVV10 single point with band energies, 5 runs (10 atoms, 243 k-points): from 8 s (bands at 35 k-points) to 31 s (bands at 320 k-points) on 16 vCPUs (AMD EPYC), summing to 83 s.", "BoltzTraP2, band interpolation and Boltzmann transport, 3 runs (10 atoms, 7 bands): from 4 s (35 irreducible k-points) to 6 s (106 irreducible k-points) on 4 vCPUs (AMD EPYC), summing to 15 s.", "Together these used 23 vCPU-minutes."]}}